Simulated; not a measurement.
{"reaction": "TaCl5 + Si2H6 → Ta(SiH3)Cl4 + SiH3Cl", "what": "Silylation in the gas: Cl on Ta changes places with SiH3 on the Si of Si2H6.", "about": "One reaction of two uncharged molecules in the gas. The first is a precursor for atomic layer or chemical vapour deposition, a fragment of one or the product of its earlier exchanges, and the other a co-reactant, etchant, by-product or radical that it may meet. Such reactions run where doses overlap, and are only analogues of those on a surface. The reaction was listed by rule, so the same pair may react faster in another way, and its molecules may never have been made. Each is taken as a monomer, though some, such as BH3 and many of Al's, dimerise. Formulas show which atoms are joined, and no multiple bonds.", "method": {"program": "PySCF 2.15.1, in Gaussian basis sets with density fitting. Elements beyond Kr have scalar-relativistic core potentials, and lighter ones no relativity.", "search": "The learned potential OrbMol-v2 searched each molecule's shapes, conformers and spins. It sought the path from random guesses with the bonds half made, and by drawing the free molecules together, and followed each saddle down on both sides. Isomers of one complex are taken to interconvert freely.", "structures": "The lowest few forms of each molecule and the lowest path's saddles were relaxed in ωB97X-D3(BJ), in def2-TZVP with def2-SVP on C and H. So were that path's intermediates, and the reactants' complex and the deepest one where the potential binds them by over 34 kJ/mol, in one whole spin. That functional also gave the harmonic vibrations (by finite differences), the dipoles, the Mayer bond orders and the Hirshfeld charges, whose free atoms are spherical, spin-restricted Hartree–Fock ones.", "energies": "Single points on those structures in def2-TZVPD, with no counterpoise correction. ωB97M-V is the main method, and each molecule has the spin that is lowest in it. Open shells are unrestricted, and so is a singlet saddle, pair's complex or molecule with a partly filled d shell, where ωB97X-D3(BJ) finds that lower. Those states were tested for stability only in that functional, from which the others start. The d⁰ molecules of Cr, Ru and Os were tested too, unless a doubt says otherwise, but are taken as open shells only where all four functionals prefer that by 8 kJ/mol or more, since exact exchange favours it. Other singlet molecules are restricted and untested. r²SCAN has no exact exchange, and usually puts barriers too low. Spin–orbit coupling is left out, but for the levels of free O, OH and halogen atoms, which are from separate first-order PBE0 runs in our DFT code.", "CCSD(T)": "On restricted Hartree–Fock orbitals with a frozen core, in def2-TZVPP, plus MP2's change on going to def2-QZVPP. It isn't extrapolated to a complete basis. Transition metals' outer s and p shells, and the d shells of Ga to Br and In to I, are correlated in these valence bases with no counterpoise correction, which overbinds their saddles and complexes (by up to 26 kJ/mol, or 39%, in a few tests in MP2).", "thermal_terms": "Ideal gases at 1 bar, of rigid rotors with unscaled harmonic vibrations, each in one conformer. The entropy of modes under about 100 cm⁻¹ is damped by Grimme's formula. All the methods share these terms."}, "known_errors": ["Against measurements on small molecules, ωB97M-V missed three of our five marks. Its reaction enthalpies are off by 7 kJ/mol on average (8%) in 27 cases with no transition metal, which passed, and by 20 (24%) in 14 with one, which missed. Its 16 rates of abstraction are off threefold on average, which passed. Its 12 other rates are off twentyfold, and their changes between like cases by 106%, which missed. The worst are its only two of transition metals: Ti(NMe2)4 with NH3 is ten million times too slow, for no known reason, and Fe(CO)4 with H2, which changes spin, 20,000 times too fast. Its 20 activation energies are off by 7 kJ/mol (42%), which missed. In that order CCSD(T), which lacks that Ti case, is off by 6%, 16%, elevenfold, eightfold and 21%. Four more cases have no calculated rate. Nearly all the rates are of silanes and germanes, and none is of Mo, W, Ru, Rh or Ir, nor of an exchange between centres, a silylation, an addition to an oxo or a transfer of O.", "In 47 random cases with a rate, most of them small, a separate search from other random starts gave one over ten times higher in 1 (2%), by 300,000 times, and over ten times lower in 2.", "DFT refines only the potential's lowest saddle for a stage, unless that fails. "], "molecules": {"TaCl5": {"spin": "singlet", "reacting_bonds": ["Ta–Cl 2.27 Å, order 1.22"], "charges_e": ["Ta +0.61"], "dipole_D": 0.0, "symmetry_number": 6}, "Si2H6": {"spin": "singlet", "reacting_bonds": ["Si–Si 2.33 Å, order 0.95"], "charges_e": ["Si +0.20"], "dipole_D": 0.0, "symmetry_number": 6}, "Ta(SiH3)Cl4": {"spin": "singlet", "reacting_bonds": ["Ta–Si 2.60 Å, order 0.98"], "charges_e": ["Ta +0.51"], "dipole_D": 0.36, "symmetry_number": 2}, "SiH3Cl": {"spin": "singlet", "reacting_bonds": ["Si–Cl 2.05 Å, order 1.13"], "charges_e": ["Si +0.34"], "dipole_D": 1.34, "symmetry_number": 3}}, "reaction_enthalpy_at_298_K_kJ_mol": {"ωB97M-V": 24.5, "PW6B95-D3(BJ)": 31.9, "PBE0-D3(BJ)": 34.2, "r²SCAN-D4": 42.0, "CCSD(T)": 30.6, "range": "17.5 kJ/mol, 54% of their mean size", "signs": "agree"}, "of_which_zero_point_kJ_mol": 2.4, "reaction_entropy_at_298_K_J_mol_K": 14.2, "ωB97M-V_reaction_free_energy_at_1_bar_kJ_mol": {"100 °C": 19.4, "200 °C": 18.6, "300 °C": 17.8, "400 °C": 17.1}, "paths": [{"whole_spin": "singlet", "tries": 192, "path": "The lowest found, which DFT didn't confirm whole, so it has no rate. A lower one may exist.", "stages": [{"no_saddle_in_DFT": "The potential has one between the reactants' complex and the products' complex. DFT converged one from it, but its descents didn't reach those minima.", "electronic_energy_of_the_potentials_saddle_over_the_free_reactants_kJ_mol": {"ωB97M-V": 126.3, "PW6B95-D3(BJ)": 109.8, "PBE0-D3(BJ)": 113.4, "r²SCAN-D4": 120.2, "range": "16.5 kJ/mol, 14% of their mean size", "signs": "agree"}}]}], "run_times": ["search over shapes, conformers and spins, with the learned potential OrbMol-v2, 4 runs (5 to 9 atoms): 12 to 25 s each on 4 vCPUs (AMD EPYC, Intel Xeon).", "ωB97X-D3(BJ) relaxations and vibrations, and single points in four functionals, in PySCF, 2 runs (6 to 9 atoms): 544 to 623 s each on 8 vCPUs (AMD EPYC).", "ωB97X-D3(BJ) relaxations and vibrations, and single points in four functionals, in PySCF, 2 runs (5 to 8 atoms): 37 to 60 s each on 4 vCPUs (AMD EPYC).", "search for a reaction's path, with the learned potential OrbMol-v2, 2 runs (14 atoms): 307 to 638 s each on 16 vCPUs (AMD EPYC).", "ωB97X-D3(BJ) saddle search and vibrations, and single points in four functionals, in PySCF (14 atoms): 8,426 s on 16 vCPUs (AMD EPYC).", "CCSD(T) in a triple-zeta basis, and MP2 in that and a quadruple-zeta one, in PySCF, 2 runs (6 to 9 atoms): 460 to 821 s each on 16 vCPUs (AMD EPYC).", "CCSD(T) in a triple-zeta basis, and MP2 in that and a quadruple-zeta one, in PySCF, 2 runs (5 to 8 atoms): 24 to 59 s each on 4 vCPUs (AMD EPYC)."]}